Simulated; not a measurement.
{"subject": "a clean grain boundary", "material": "IrAl (CsCl type)", "boundary": "Σ9 (552)/(-1-12)[1-10] asymmetric tilt boundary", "method": "Plane-wave PAW DFT in our DFT code, at 0 K, without vibrations or spin–orbit coupling. The cell is a periodic bicrystal of 128 atoms, with two equivalent boundaries about 14 Å apart. r²SCAN relaxed its atoms (to 0.01 eV/Å, from a shaken start in place of the program's test for saddles) and its third vector, with the other two held at r²SCAN's bulk lattice. The boundary's energy is the bicrystal's excess over the perfect crystal, on the same k-points in the plane. The work of separation is the energy to part one boundary into two faces in the same repeat, so it has no plastic work and no larger reconstruction. The faces are as the cut leaves them, and may keep part of the boundary. r²SCAN relaxed the faces on a coarser mesh, and their energy is on the bicrystal's. The values in PBEsol and RPBE are single points on r²SCAN's structures, scaled evenly to each method's own bulk volume. The bicrystal's mesh has 56 k-points, a Gaussian smearing of 0.15 eV is extrapolated to none, and the smooth cutoff's middle is 570 eV in r²SCAN, 450 eV in PBEsol and 450 eV in RPBE. The search for lower electronic states was on for these energies.", "search": "Potentials only proposed the structures. 373 trials, many with annealing, varied the grains' slide and the boundary's number of atoms, in repeats of up to 2 coincidence cells, at the crystal's own composition. Most ran on the learned potential NEP89, and the learned potential PET-MAD ranked the best. The first two searches, which were independent, ended on the same energy. r²SCAN relaxed 4 candidates, and this is the lowest that ended soundly, or the simplest within 0.003 J/m² plus 0.7% of it. The cut is the weakest that the potential found among 92 flat and wavy ones, with the two weakest compared in r²SCAN.", "lab_check": "Our energies of conducting compounds' boundaries have no lab check, as we found no usable measurement.", "our_tests": "These are of samples from all our crystals. Of 62 boundaries searched again, about three times as long and from other seeds, 4 fell by 3 to 5% in energy and no other by over 1%. In 30, grains 1.7 times as thick changed the energy by 1.3% on average (at most 6.5%), and the excess volume by 0.03 Å (10% of its mean). Relaxing 13 again, with no symmetry and the program's own tolerances and test for saddles, left 12 within 0.5%, while one grain of the other transformed. On six, VASP's r²SCAN was within 3% of our DFT code's in the work of separation, and in the energy within 4%, or 0.003 J/m² for a twin of 0.02.", "doubts": ["Its work of separation is an upper bound, as a larger repeat or a further search may find a weaker cut."], "geometry": {"disorientation_deg": 38.9, "lower_grain's_directions": {"x": "[1-10]", "y": "[11-5]"}, "r²SCAN_lattice_constants_A": [2.994, 2.994, 2.994], "in_series": ["the misorientation of the (114) twin, on other planes through [1-10], at 54.7° (the plane's inclination to (114))"]}, "boundary_energy_J_m2": {"r²SCAN": 1.64, "PBEsol": 1.602, "RPBE": 1.391}, "work_of_separation_J_m2": {"r²SCAN": 3.16, "PBEsol": 3.33, "RPBE": 2.57}, "agreement": "The methods agree on the sign of the boundary's energy, and span 15% of r²SCAN's value. The methods agree on the sign of the work of separation, and span 24% of r²SCAN's value.", "r²SCAN_form": {"about": "A bond joins unlike atoms within 3.24 Å, so any between like atoms go uncounted. An atom is disturbed if its nearest shells, of twelve or more atoms, lie, as a root mean square, over a tenth of the shortest bond from their places in either grain. A hole's radius is the distance from its middle to the nearest nucleus. Counts are for one boundary.", "excess_volume_A3_per_A2": 0.49, "repeat_in_coincidence_cells": 1, "repeat's_area_A2": 65.9, "the_boundary's_plane_is": "no mirror or glide plane", "disturbed_atoms_per_nm2": 33.4, "net_bonds_missing_per_nm2": 13.7, "bonds_cut_in_separation_per_nm2": 24.3, "shortest_distances_A": {"bicrystal": {"Al–Al": 2.63, "Al–Ir": 2.32, "Ir–Ir": 2.76}, "bulk": {"Al–Al": 2.99, "Al–Ir": 2.59, "Ir–Ir": 2.99}}, "roomiest_hole's_radius_A": {"bicrystal": 2.15, "bulk": 1.67}}, "r²SCAN_sites": {"about": "The 12 most disturbed of the boundary's unlike sites, and then the bulk's.", "columns": ["element", "height_over_the_boundary_A", "in_each_repeat", "bonds", "shortest_bond_A", "mean_bond_A", "voronoi_volume_A3"], "rows": [["Al", 0.63, 1, 7, 2.58, 2.76, 15.6], ["Al", 0.88, 1, 6, 2.34, 2.49, 13.2], ["Ir", 0.67, 1, 7, 2.5, 2.63, 14.5], ["Al", -1.08, 1, 8, 2.6, 2.76, 16.3], ["Al", 0.06, 1, 8, 2.64, 2.78, 17.1], ["Ir", 0.98, 1, 6, 2.32, 2.5, 13.5], ["Ir", -0.16, 1, 9, 2.55, 2.81, 16.5], ["Ir", -1.39, 1, 8, 2.57, 2.7, 16.0], ["Ir", -1.37, 1, 7, 2.34, 2.54, 13.2], ["Al", -1.27, 1, 7, 2.32, 2.55, 13.3], ["Ir", -1.98, 1, 7, 2.52, 2.59, 13.8], ["Ir", -0.63, 1, 7, 2.49, 2.63, 14.9], ["Ir", "bulk", null, 8, 2.59, 2.59, 13.4], ["Al", "bulk", null, 8, 2.59, 2.59, 13.4]]}, "r²SCAN_other_forms": [{"repeat_in_coincidence_cells": 1, "boundary_energy_J_m2": 1.652, "excess_volume_A3_per_A2": 0.55}, {"repeat_in_coincidence_cells": 1, "boundary_energy_J_m2": 1.678, "excess_volume_A3_per_A2": 0.5}], "r²SCAN_structure": {"about": "The relaxed bicrystal, in Cartesian Å. One boundary lies at z = 13.53, and the other at about 0.", "cell": [[4.234, 0.0, 0.0], [0.0, 15.555, 0.0], [0.0, -3.567, 27.06]], "atoms": ["Ir 0.00 15.23 0.15", "Ir 2.12 6.18 0.62", "Al 2.12 13.72 0.71", "Al 2.12 10.75 1.07", "Al 0.00 4.63 1.26", "Ir 0.00 12.24 1.36", "Ir 2.12 3.12 1.37", "Al 0.00 1.66 1.82", "Ir 0.00 9.53 1.97", "Al 2.12 8.13 2.16", "Ir 2.12 0.26 2.21", "Al 0.00 14.39 2.64", "Ir 0.00 6.68 2.68", "Al 2.12 5.20 3.00", "Ir 2.12 12.95 3.20", "Ir 0.00 3.71 3.51", "Al 0.00 11.48 3.66", "Al 2.12 2.28 3.81", "Ir 2.12 10.08 4.00", "Ir 0.00 0.84 4.28", "Al 0.00 8.65 4.33", "Al 2.12 -0.59 4.68", "Ir 2.12 7.20 4.71", "Al 0.00 5.78 5.06", "Ir 0.00 13.55 5.19", "Ir 2.12 4.31 5.48", "Al 2.12 12.10 5.60", "Al 0.00 2.86 5.91", "Ir 0.00 10.66 6.04", "Ir 2.12 1.42 6.31", "Al 2.12 9.21 6.38", "Al 0.00 0.00 6.76", "Ir 0.00 7.78 6.76", "Al 2.12 6.34 7.14", "Ir 2.12 14.13 7.21", "Ir 0.00 4.90 7.48", "Al 0.00 12.70 7.61", "Al 2.12 3.45 7.92", "Ir 2.12 11.25 8.04", "Ir 0.00 2.00 8.33", "Al 0.00 9.78 8.46", "Ir 2.12 8.36 8.81", "Al 2.12 0.59 8.84", "Al 0.00 6.91 9.19", "Ir 0.00 -0.84 9.24", "Ir 2.12 5.48 9.51", "Al 2.12 13.27 9.71", "Al 0.00 4.08 9.85", "Ir 0.00 11.84 10.01", "Ir 2.12 2.60 10.32", "Al 2.12 10.36 10.52", "Ir 0.00 8.88 10.84", "Al 0.00 1.16 10.88", "Ir 2.12 -0.26 11.31", "Al 2.12 7.43 11.36", "Ir 0.00 6.02 11.55", "Al 0.00 13.90 11.70", "Ir 2.12 12.44 12.14", "Ir 0.00 3.31 12.16", "Al 0.00 10.93 12.26", "Al 2.12 4.81 12.45", "Al 2.12 1.84 12.81", "Ir 2.12 9.38 12.90", "Ir 0.00 0.33 13.37", "Al 0.00 7.83 13.59", "Al 0.00 12.95 14.16", "Ir 0.00 5.26 14.20", "Al 0.00 2.66 14.41", "Ir 0.00 10.38 14.51", "Al 2.12 -0.84 15.16", "Al 2.12 4.40 15.33", "Ir 2.12 1.67 15.38", "Ir 2.12 7.00 15.38", "Ir 2.12 12.17 15.40", "Al 2.12 9.51 15.45", "Al 0.00 0.80 16.52", "Al 0.00 6.11 16.55", "Ir 0.00 -1.70 16.58", "Ir 0.00 3.48 16.67", "Ir 0.00 8.63 16.73", "Al 0.00 11.29 16.74", "Al 2.12 12.95 17.80", "Al 2.12 2.55 17.81", "Ir 2.12 -0.04 17.81", "Al 2.12 7.75 17.82", "Ir 2.12 5.17 17.84", "Ir 2.12 10.36 17.92", "Ir 0.00 1.69 19.01", "Al 0.00 -0.92 19.02", "Al 0.00 4.30 19.07", "Ir 0.00 6.86 19.08", "Al 0.00 9.46 19.10", "Ir 0.00 12.05 19.14", "Al 2.12 0.80 20.23", "Ir 2.12 3.41 20.26", "Al 2.12 5.99 20.29", "Ir 2.12 -1.78 20.29", "Ir 2.12 8.58 20.31", "Al 2.12 11.19 20.35", "Ir 0.00 -0.07 21.44", "Al 0.00 2.52 21.48", "Ir 0.00 5.13 21.50", "Al 0.00 7.69 21.51", "Al 0.00 -2.65 21.56", "Ir 0.00 10.29 21.56", "Ir 2.12 1.63 22.66", "Ir 2.12 6.82 22.74", "Al 2.12 4.24 22.76", "Ir 2.12 12.03 22.77", "Al 2.12 9.43 22.77", "Al 2.12 -0.96 22.77", "Al 0.00 0.69 23.84", "Ir 0.00 3.36 23.85", "Ir 0.00 8.51 23.91", "Ir 0.00 -1.87 24.00", "Al 0.00 5.88 24.03", "Al 0.00 11.19 24.06", "Al 2.12 2.48 25.13", "Ir 2.12 -0.18 25.18", "Ir 2.12 4.99 25.19", "Ir 2.12 10.32 25.20", "Al 2.12 7.59 25.25", "Al 2.12 -2.72 25.42", "Ir 0.00 1.61 26.07", "Al 0.00 9.33 26.17", "Ir 0.00 6.73 26.38", "Al 0.00 -0.96 26.42", "Al 0.00 4.16 26.99"]}, "run_times": ["search for the boundary's low forms, on the learned potential NEP89 (in LAMMPS) and the learned potential PET-MAD, 2 runs: 583 to 643 s each on 16 vCPUs (AMD EPYC).", "r²SCAN relaxation of the bulk, in our DFT code (2 atoms): 16 s on 16 vCPUs (AMD EPYC).", "r²SCAN relaxation of one form of the boundary, with single points of it and of the perfect crystal, in our DFT code (128 atoms): 672 s on 16 vCPUs (AMD EPYC).", "r²SCAN relaxation of one form of the boundary, with single points of it and of the perfect crystal, in our DFT code, 3 runs (130 to 268 atoms): 410 to 1,162 s each on 32 vCPUs (AMD EPYC).", "r²SCAN single points of the bicrystal and the perfect crystal, in our DFT code, 3 runs (128 to 134 atoms): 1,731 to 3,212 s each on 32 vCPUs (AMD EPYC).", "search for the weakest cut, on the learned potential PET-MAD (128 atoms): 104 s on 16 vCPUs (AMD EPYC).", "r²SCAN relaxation and single point of the cleaved cell, in our DFT code, 2 runs (128 atoms): 1,277 to 1,440 s each on 32 vCPUs (AMD EPYC, Intel Xeon).", "PBEsol relaxation of the bulk, in our DFT code (2 atoms): 14 s on 16 vCPUs (AMD EPYC).", "PBEsol single points of the bicrystal and the perfect crystal, in our DFT code (128 atoms): 1,476 s on 16 vCPUs (AMD EPYC).", "PBEsol single point of the cleaved cell, in our DFT code (128 atoms): 327 s on 32 vCPUs (AMD EPYC).", "RPBE relaxation of the bulk, in our DFT code (2 atoms): 12 s on 16 vCPUs (AMD EPYC).", "RPBE single points of the bicrystal and the perfect crystal, in our DFT code (128 atoms): 1,752 s on 16 vCPUs (AMD EPYC).", "RPBE single point of the cleaved cell, in our DFT code (128 atoms): 372 s on 32 vCPUs (AMD EPYC)."]}